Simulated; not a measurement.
{"property": "how strain changes a point defect's energies", "host": "α-Al2O3", "formula": "Al2O3", "defect": "Ca on a site of Al paired with a vacancy of O", "symbol": "Ca_Al–v_O", "method": "Plane-wave PAW DFT, in a supercell of 190 sites with one k-point away from Γ, Gaussian smearing of 0.01 eV and no symmetry, at 0 K and without vibrations, dispersion or spin–orbit coupling. Each charge starts from its own lowest site, structure and spin, which a search of many sites, rebonded shapes and random moves had found in r²SCAN and HSE06, without strain and with an older build. HSE06 relaxed the atoms to 0.005 eV/Å without strain, and to 0.01 at each strain of the series. DD-r²SCAN and r²SCAN each moved the atoms again, without strain. Each method has its own lattice and elastic constants, and its cutoff's middle is 510 eV in HSE06, 570 eV in DD-r²SCAN and 570 eV in r²SCAN. DD-r²SCAN is a dielectric-dependent global hybrid on r²SCAN, whose 32.2% of exact exchange is the inverse of r²SCAN's optical permittivity. G₀W₀ gives only the slope of the host's gap, on r²SCAN's orbitals and lattice and among 4×4×4 k-points. Each relaxed cell was searched for lower electronic states, with an open shell's net spin held. A strained one starts from the unstrained structure and magnetic order, so another form may come lower under strain. Dipoles come from the stress less the perfect supercell's, averaged over the defect's own symmetry. Charged formation energies have Kumagai and Oba's correction, with r²SCAN's static permittivity and its slope in the strain. Their dipoles take the band edge's own slope, in place of the program's estimated offset.", "known_error": "Against measurements, and as a share of their mean size, HSE06 missed the volumes of 12 dopants in Si, Ge, GaAs and diamond by 20% on average, the pressure shifts of 16 levels in Si, Ge, GaAs and InP by 19%, and the traceless dipoles of 6 defects in Si and diamond by 26%, with every clear sign right. Most of those levels' shifts are largely the band's own. No other host was checked, and so no oxide or nitride.", "definitions": "Strain and stress are positive in tension. The conventional cell's a lies along x and its b in the plane of x and y, and tensors are listed as xx, yy, zz, yz, xz and xy. The elastic dipole is minus the formation energy's slope in the strain, with the atoms' chemical potentials fixed. The relaxation volume is that energy's slope in the pressure, where 1 Å³ is 6.24 meV/GPa. It's the crystal's change of volume at a fixed number of sites. An atom's listed neighbours are only its nearest, and may leave out bonds that are over about a tenth longer. So these volumes and the series leave out the new site that a vacancy's atom may take elsewhere, which its formation volume and enthalpy would include. A charged defect's values depend on where its electrons go, and have the Fermi level tied to the valence band's top unless they name the conduction band. Where a strain splits either edge, dipoles and slopes take its mean, while the series takes the highest valence state and the lowest conduction one. Under biaxial strain the crystal is a film on the named plane with a free face, and under uniaxial stress a bar along the named direction with free sides, both by linear elasticity. Slopes are for the printed orientation under each equivalent plane or direction. The series takes at each sign the one that lowers the energy most, as if the defect could turn. Each charge is oriented and turned by itself, so the difference of two charges' printed slopes needn't be a level's. The values hold only for the printed form and its copies under the host's symmetry. Any form on an unlike site or along an unlike bond wasn't strained, though it can lie close in energy and have slopes of the other sign.", "notes": ["By the search it can also take the charge +2, at which it wasn't strained.", "All the methods share a supercell and k-point that needn't have the host's symmetry. Where an unpaired electron has nearly equal orbitals to choose from, that can pick one or turn the dipole."], "host_crystal": {"space_group": "R-3c", "a_b_c_Å": {"HSE06": [4.753, 4.753, 12.98], "DD-r²SCAN": [4.719, 4.719, 12.89], "r²SCAN": [4.759, 4.759, 12.996]}, "volume_per_atom_Å3": {"HSE06": 8.46, "DD-r²SCAN": 8.29, "r²SCAN": 8.5}, "bulk_modulus_GPa": {"HSE06": 258, "DD-r²SCAN": 277, "r²SCAN": 255}, "elastic_constants_in_HSE06_GPa": {"C11": 500, "C12": 166, "C13": 121, "C14": 21, "C24": -21, "C33": 503, "C44": 150, "C56": 21, "C66": 167}, "band_gap_eV": {"HSE06": 8.17, "DD-r²SCAN": 10.51, "r²SCAN": 7.15}, "gap_under_pressure_meV_per_GPa": {"HSE06": 51.3, "DD-r²SCAN": 50.2, "r²SCAN": 49.6, "G₀W₀": 56.8}, "dipole_to_add_per_unit_charge_for_the_conduction_band_in_HSE06_eV": [17.6, 17.6, 5.3, 0.0, 0.0, 0.0]}, "states": [{"charge": 1, "net_spin_μB": 0, "structure_in_HSE06": {"point_group_within_0.1_Å": "1", "in_words": "One Ca has 2 O at 2.09 Å, 2 O at 2.27 to 2.28 Å, 1 O at 2.46 Å and 3 Al at 2.88 to 2.95 Å, and lies 0.46 Å from a site of Al, which in the perfect crystal has 6 neighbours at a mean 1.91 Å. A site of O, which in the perfect crystal has 4 neighbours at a mean 1.91 Å, is empty, with 1 Ca at 1.47 Å and 3 Al at 2.15 to 2.24 Å from its middle. The host's other largest moves are Al by 0.34 Å.", "nearest_atoms_Å": ["Ca -0.39 0.58 -0.23", "O 0.28 2.49 0.27", "O -2.42 0.67 0.26", "Al 1.99 -0.60 1.66", "Al -0.71 -2.19 1.24", "Al 2.03 -0.58 -1.29", "O -1.31 -0.53 -1.98", "O 1.03 0.72 -2.01", "O -1.26 2.08 -1.98", "Al -2.92 -0.56 -1.12", "Al -0.54 0.79 -3.17"]}, "Bader_charges_and_volumes_in_HSE06": "Ca +1.54 e and 10.9 Å³; the perfect host's Al +2.59 e and 3.1 Å³; the perfect host's O -1.72 e and 12.0 Å³", "elastic_dipole_eV": {"HSE06": [17.9, 11.7, 16.6, 0.4, -2.6, 3.3], "DD-r²SCAN": [18.9, 12.2, 16.9, 0.4, -2.7, 3.4], "r²SCAN": [17.6, 11.4, 16.3, 0.4, -2.5, 3.2]}, "relaxation_volume_Å3": {"HSE06": 9.6, "DD-r²SCAN": 9.3, "r²SCAN": 9.5}, "relaxation_volume_with_the_Fermi_level_at_the_conduction_band_Å3": {"HSE06": 17.8, "DD-r²SCAN": 17.3, "r²SCAN": 17.5}, "slopes_of_the_formation_energy": {"meV_per_%_of_biaxial_strain": {"(0 0 1)": {"HSE06": -216, "DD-r²SCAN": -229, "r²SCAN": -214}}, "meV_per_%_of_strain_under_uniaxial_stress": {"[1 0 0]": {"HSE06": -116, "DD-r²SCAN": -124, "r²SCAN": -115}, "[0 1 0]": {"HSE06": -15, "DD-r²SCAN": -17, "r²SCAN": -16}, "[1 1 0]": {"HSE06": -96, "DD-r²SCAN": -102, "r²SCAN": -96}}}}, {"charge": 0, "net_spin_μB": 1, "structure_in_HSE06": {"point_group_within_0.04_Å": "1", "in_words": "One Ca has 2 O at 2.09 Å, 2 O at 2.28 Å, 1 O at 2.44 Å and 5 Al at 2.85 to 3.02 Å, and lies 0.43 Å from a site of Al, which in the perfect crystal has 6 neighbours at a mean 1.91 Å. A site of O, which in the perfect crystal has 4 neighbours at a mean 1.91 Å, is empty, with 1 Ca at 1.51 Å and 3 Al at 2.00 to 2.16 Å from its middle. The largest moments, in μB, are 0.22 on Al, 0.19 on Ca and 0.15 on Al.", "nearest_atoms_Å": ["Ca -0.40 0.59 -0.23", "Al -0.56 -2.08 1.16", "Al 1.91 -0.64 1.59", "O 0.31 2.49 0.28", "O -2.43 0.66 0.27", "Al 1.99 -0.61 -1.22", "O -1.30 -0.55 -1.99", "O 1.04 0.71 -2.01", "O -1.25 2.08 -1.98", "Al -2.91 -0.58 -1.11", "Al -0.53 0.77 -3.16", "Al -0.52 3.49 -1.10"]}, "Bader_charges_and_volumes_in_HSE06": "Ca +1.47 e and 10.6 Å³", "elastic_dipole_eV": {"HSE06": [18.2, 14.8, 10.3, 1.2, -2.2, 1.3], "DD-r²SCAN": [19.1, 15.7, 10.6, 1.2, -2.3, 1.3], "r²SCAN": [17.8, 14.6, 9.7, 1.2, -2.1, 1.2]}, "relaxation_volume_Å3": {"HSE06": 8.9, "DD-r²SCAN": 8.7, "r²SCAN": 8.7}, "slopes_of_the_formation_energy": {"meV_per_%_of_biaxial_strain": {"(0 0 1)": {"HSE06": -281, "DD-r²SCAN": -297, "r²SCAN": -279}}, "meV_per_%_of_strain_under_uniaxial_stress": {"[1 0 0]": {"HSE06": -118, "DD-r²SCAN": -125, "r²SCAN": -117}, "[0 1 0]": {"HSE06": -71, "DD-r²SCAN": -77, "r²SCAN": -72}, "[1 1 0]": {"HSE06": -106, "DD-r²SCAN": -113, "r²SCAN": -106}}}}, {"charge": -1, "net_spin_μB": 0, "structure_in_HSE06": {"point_group_within_0.1_Å": "1", "in_words": "One Ca has 2 O at 2.09 Å, 3 O at 2.28 to 2.42 Å and 5 Al at 2.80 to 2.99 Å, and lies 0.39 Å from a site of Al, which in the perfect crystal has 6 neighbours at a mean 1.91 Å. A site of O, which in the perfect crystal has 4 neighbours at a mean 1.91 Å, is empty, with 1 Ca at 1.56 Å and 3 Al at 1.81 to 2.04 Å from its middle.", "nearest_atoms_Å": ["Ca -0.41 0.61 -0.24", "Al -0.43 -1.99 1.06", "Al 1.83 -0.68 1.52", "Al 1.93 -0.65 -1.12", "O 0.34 2.49 0.29", "O -2.44 0.64 0.28", "O 1.04 0.70 -2.00", "O -1.30 -0.56 -2.00", "O -1.24 2.07 -1.98", "Al -2.90 -0.60 -1.09", "Al -0.51 0.75 -3.15", "Al -0.50 3.48 -1.09"]}, "elastic_dipole_eV": {"HSE06": [20.7, 21.0, 6.0, 1.5, -1.5, -0.2], "DD-r²SCAN": [21.9, 22.2, 6.1, 1.6, -1.6, -0.3], "r²SCAN": [20.4, 20.8, 5.2, 1.5, -1.5, -0.3]}, "relaxation_volume_Å3": {"HSE06": 9.7, "DD-r²SCAN": 9.5, "r²SCAN": 9.5}, "relaxation_volume_with_the_Fermi_level_at_the_conduction_band_Å3": {"HSE06": 1.4, "DD-r²SCAN": 1.4, "r²SCAN": 1.5}, "slopes_of_the_formation_energy": {"meV_per_%_of_biaxial_strain": {"(0 0 1)": {"HSE06": -388, "DD-r²SCAN": -411, "r²SCAN": -387}}, "meV_per_%_of_strain_under_uniaxial_stress": {"[1 0 0]": {"HSE06": -132, "DD-r²SCAN": -140, "r²SCAN": -132}, "[0 1 0], [1 1 0]": {"HSE06": -138, "DD-r²SCAN": -147, "r²SCAN": -139}}}}], "levels": [{"transition": "(+1/0)", "above_the_valence_band_eV": {"HSE06": 4.02, "DD-r²SCAN": 5.03, "r²SCAN": 3.18}, "growth_of_its_distance_from_the_valence_band_meV_per_GPa": {"HSE06": -4, "DD-r²SCAN": -4, "r²SCAN": -5}, "growth_of_its_distance_from_the_conduction_band_meV_per_GPa": {"HSE06": 56, "DD-r²SCAN": 54, "r²SCAN": 54}}, {"transition": "(0/-1)", "above_the_valence_band_eV": {"HSE06": 4.95, "DD-r²SCAN": 6.21, "r²SCAN": 4.24}, "growth_of_its_distance_from_the_valence_band_meV_per_GPa": {"HSE06": 5, "DD-r²SCAN": 5, "r²SCAN": 5}, "growth_of_its_distance_from_the_conduction_band_meV_per_GPa": {"HSE06": 47, "DD-r²SCAN": 45, "r²SCAN": 45}}], "agreement_of_the_methods": "Each of the defect's volumes and slopes has 3 methods. Of the 20 that aren't close to zero, they agree on every sign, and their range is a median 6% of the largest size. They agree on the order of the charges' volumes.", "series_in_HSE06": {"hydrostatic_pressure": {"volume_change_%": [-1.5, 0.0, 1.5], "pressure_GPa": [3.99, 0.0, -3.74], "band_gap_eV": [8.369, 8.17, 7.973], "charge_+1": {"change_in_formation_energy_meV": [228, 0, -234], "the_same_at_the_conduction_band_meV": [427, 0, -431], "mean_distance_from_Ca_to_its_4_nearest_O_Å": [2.174, 2.183, 2.191], "mean_distance_from_an_empty_site_of_O_to_its_neighbours_Å": [1.994, 2.012, 2.03]}, "charge_0": {"change_in_formation_energy_meV": [212, 0, -217], "mean_distance_from_Ca_to_its_4_nearest_O_Å": [2.179, 2.188, 2.197], "mean_distance_from_an_empty_site_of_O_to_its_neighbours_Å": [1.908, 1.924, 1.94]}, "charge_-1": {"change_in_formation_energy_meV": [231, 0, -235], "mean_distance_from_Ca_to_its_4_nearest_O_Å": [2.18, 2.19, 2.199], "mean_distance_from_an_empty_site_of_O_to_its_neighbours_Å": [1.814, 1.829, 1.844]}, "(+1/0)_above_the_valence_band_eV": [4.004, 4.02, 4.037], "(0/-1)_above_the_valence_band_eV": [4.968, 4.949, 4.931]}, "biaxial_strain_on_(0 0 1)": {"strain_%": [-2.0, -1.0, 0.0, 1.0, 2.0], "stress_GPa": [-13.01, -6.29, 0.0, 5.88, 11.37], "volume_change_per_unit_strain": 1.52, "band_gap_eV": [8.594, 8.408, 8.17, 7.843, 7.519], "rise_of_the_valence_top_beyond_its_mean_slope_meV": [222, 88, 0, -2, -6], "charge_+1": {"change_in_formation_energy_meV": [607, 292, 0, -229, -482], "the_same_at_the_conduction_band_meV": [1031, 530, 0, -556, -1132], "mean_distance_from_Ca_to_its_4_nearest_O_Å": [2.159, 2.171, 2.183, 2.195, 2.208], "mean_distance_from_an_empty_site_of_O_to_its_neighbours_Å": [1.974, 1.993, 2.012, 2.031, 2.051]}, "charge_0": {"change_in_formation_energy_meV": [529, 273, 0, -288, -588], "mean_distance_from_Ca_to_its_4_nearest_O_Å": [2.161, 2.174, 2.188, 2.202, 2.217], "mean_distance_from_an_empty_site_of_O_to_its_neighbours_Å": [1.891, 1.907, 1.924, 1.94, 1.957]}, "charge_-1": {"change_in_formation_energy_meV": [533, 295, 0, -391, -786], "mean_distance_from_Ca_to_its_4_nearest_O_Å": [2.161, 2.175, 2.19, 2.205, 2.22], "mean_distance_from_an_empty_site_of_O_to_its_neighbours_Å": [1.802, 1.815, 1.829, 1.843, 1.858]}, "(+1/0)_above_the_valence_band_eV": [3.942, 4.001, 4.02, 3.961, 3.913], "(0/-1)_above_the_valence_band_eV": [4.954, 4.971, 4.949, 4.846, 4.752]}, "uniaxial_stress_along_[1 0 0]_unless_another_is_named": {"strain_%": [-1.0, 0.0, 1.0], "stress_GPa": [-4.3, 0.0, 4.23], "volume_change_per_unit_strain": 0.53, "band_gap_eV": [8.242, 8.17, 8.053], "rise_of_the_valence_top_beyond_its_mean_slope_meV": [40, 0, 0], "charge_+1": {"direction": ["[0 1 0]", null, "[1 0 0]"], "change_in_formation_energy_meV": [52, 0, -121], "the_same_at_the_conduction_band_meV": [124, 0, -238], "mean_distance_from_Ca_to_its_4_nearest_O_Å": [2.18, 2.183, 2.187], "mean_distance_from_an_empty_site_of_O_to_its_neighbours_Å": [2.009, 2.012, 2.022]}, "charge_0": {"direction": ["[0 1 0]", null, "[1 0 0]"], "change_in_formation_energy_meV": [69, 0, -122], "mean_distance_from_Ca_to_its_4_nearest_O_Å": [2.184, 2.188, 2.192], "mean_distance_from_an_empty_site_of_O_to_its_neighbours_Å": [1.923, 1.924, 1.933]}, "charge_-1": {"direction": ["[1 0 0]", null, "[0 1 0]"], "change_in_formation_energy_meV": [88, 0, -141], "mean_distance_from_Ca_to_its_4_nearest_O_Å": [2.185, 2.19, 2.193], "mean_distance_from_an_empty_site_of_O_to_its_neighbours_Å": [1.821, 1.829, 1.83]}, "(+1/0)_above_the_valence_band_eV": [4.037, 4.02, 4.019], "(0/-1)_above_the_valence_band_eV": [4.969, 4.949, 4.93]}}, "run_times": ["HSE06 relaxation and search for lower states of the perfect supercell, in the DFT code (190 atoms): 35 s on one H200.", "HSE06 relaxation and search for lower states, in the DFT code, 3 runs (189 atoms): 24 to 30 s each on one H100.", "HSE06 relaxations and searches for lower states under strain of the perfect supercell, in the DFT code (190 atoms): 43 s on one H100.", "HSE06 relaxations and searches for lower states under strain of the perfect supercell, in the DFT code, 3 runs (190 atoms): 38 to 74 s each on one H200.", "HSE06 relaxations and searches for lower states under strain, in the DFT code, 3 runs (189 atoms): 142 to 171 s each on one H100.", "DD-r²SCAN relaxation and search for lower states of the perfect supercell, in the DFT code (190 atoms): 36 s on one H200.", "DD-r²SCAN relaxation and search for lower states, in the DFT code, 3 runs (189 atoms): 34 to 40 s each on one H100.", "r²SCAN relaxation and search for lower states of the perfect supercell, in the DFT code (190 atoms): 118 s on 8 vCPUs (AMD EPYC).", "r²SCAN relaxation and search for lower states, in the DFT code, 3 runs (189 atoms): 148 to 329 s each on 8 vCPUs (AMD EPYC 9755)."]}